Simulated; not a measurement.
{"material": "perovskite PbTiO₃ with 6 Zr for Ti in 8 formula units, with its cations in a quasi-random order, stress-free", "wanted": "its energy against competing phases", "series": ["perovskite ATiO₃ with 6 Zr for Ti in 8 formula units, with its cations in a quasi-random order, stress-free: A changes", "perovskite PbTiO₃ with n times 1 Zr for Ti, with its cations in a quasi-random order, stress-free: the share changes"], "method": "Plane-wave PAW DFT in VASP 6.6.1 (a patched build, r10), at 0 K and without spin, in a neutral periodic cell, Pb₈Ti₂Zr₆O₂₄. It has a cutoff of 600 eV, mostly the GW potentials, a correction for Pulay stress, and 8 k-points, moved a quarter of a step off Γ. Its cations' order is the one in that cell whose pair correlations are nearest to a random alloy's. The learned potential PET-MAD searched for distortions from 34 shaken starts, and PBEsol relaxed its lowest minimum. As the cell repeats, its remaining Ti atoms form endless rows of sites under 4 Å apart. Each functional relaxed the atoms and the lattice itself, and went on downhill wherever a vibration at Γ was unstable, alone or with a strain, whose stiffness was taken from the learned potential. So only distortions with this cell's period were tried. Each other phase has its own search and relaxations, in a cell and on a k-mesh of its own. HSE06's energies are for the r²SCAN+rVV10 structures, as PBEsol's on a fine k-mesh plus the hybrid's change from it on a coarse one.", "definitions": "A formula unit is that of the undoped host, PbTiO₃, with its share of any added or missing atoms. Energies have no zero-point or thermal part, and no surfaces. A cell's framework is the bonds of the cations on Ti's sites, up to 1.3 times each one's mean length. The cell counts as its phase while it keeps most of the ideal framework's bonds, gains few others, and keeps roughly its shape, so it may be tilted, distorted, or rebuilt around a dopant. Coordinations are Hoppe's effective ones. Other compounds of these elements, which weren't tried, may lie lower.", "known_errors": ["These energies have no check against measurements for such oxides.", "In four cases, finer k-meshes moved these energies by up to 1.5 meV per formula unit (6% of that difference), and HSE06's by up to 4 meV (1% of that one).", "A doped cell is one arrangement, and not an average over them. So the arrangement, and the cell's shape, can decide the sign of a change, and of a trend with the share.", "The learned potential slightly favours polar forms. Of the first 135 cells that were searched again from another seed, two ended lower, by 1 and 4 meV per formula unit. "], "a_formula_unit_could_split_into": {"perovskite PbTiO₃": 0.25, "perovskite PbZrO₃": 0.75}, "its energy over the compounds into which it could split, in meV per formula unit": {"r²SCAN+rVV10": 37.7, "PBEsol": 35.6, "LDA": 36.9, "HSE06": 43.9, "methods_agree_on_the_sign": "yes"}, "each_phase_in_r²SCAN+rVV10": {"perovskite": {"space_group": "Cc", "a_b_c_A": [4.086, 4.086, 4.152], "volume_per_formula_unit_A3": 69.3, "mean_bond_A_and_coordination": {"Pb": [2.63, 6.9], "Zr": [2.09, 5.8], "Ti": [1.922, 4.7]}, "framework's_bonds": {"ideal": 48, "lost": 0, "new": 0}, "largest_shift_from_an_ideal_site_A": 0.56, "HSE06_gap_eV": 3.88}, "perovskite PbTiO₃": {"space_group": "P4mm", "a_b_c_A": [3.875, 3.875, 4.217], "volume_per_formula_unit_A3": 63.33, "mean_bond_A_and_coordination": {"Pb": [2.623, 7.9], "Ti": [1.91, 4.7]}, "framework's_bonds": {"ideal": 24, "lost": 0, "new": 0}, "largest_shift_from_an_ideal_site_A": 0.51, "HSE06_gap_eV": 2.97}, "perovskite PbZrO₃": {"space_group": "R3c", "a_b_c_A": [4.152, 4.152, 4.153], "volume_per_formula_unit_A3": 71.61, "mean_bond_A_and_coordination": {"Pb": [2.61, 6.4], "Zr": [2.095, 5.8]}, "framework's_bonds": {"ideal": 24, "lost": 0, "new": 0}, "largest_shift_from_an_ideal_site_A": 0.51, "HSE06_gap_eV": 4.09}}, "run_times": ["a search with the learned potential PET-MAD, 4 runs (20 to 40 atoms): 65 to 377 s each on 16 vCPUs (AMD EPYC, Intel Xeon).", "PBEsol relaxation in VASP, 3 runs (40 atoms): 637 to 1,117 s each on 32 vCPUs (AMD EPYC).", "PBEsol forces on displaced atoms in VASP, 7 runs (40 atoms): 1,727 to 3,958 s each on 32 vCPUs (AMD EPYC, Intel Xeon).", "r²SCAN+rVV10 relaxation in VASP (40 atoms): 1,177 s on 32 vCPUs (Intel Xeon).", "PBEsol permittivity and Born charges by perturbation theory in VASP, 2 runs (40 atoms): 2,785 to 4,904 s each on 32 vCPUs (AMD EPYC, Intel Xeon).", "r²SCAN+rVV10 forces on displaced atoms in VASP, 7 runs (40 atoms): 1,308 to 2,400 s each on 32 vCPUs (AMD EPYC, Intel Xeon).", "r²SCAN+rVV10 relaxation under constant forces in VASP, 4 runs (40 atoms): 1,015 to 3,385 s each on 32 vCPUs (AMD EPYC, Intel Xeon).", "r²SCAN+rVV10 levels on a fine mesh in VASP (40 atoms): 1,933 s on 32 vCPUs (Intel Xeon).", "PBEsol relaxation under constant forces in VASP, 2 runs (40 atoms): 660 to 722 s each on 32 vCPUs (AMD EPYC).", "PBEsol levels on a fine mesh in VASP, 2 runs (40 atoms): 920 to 991 s each on 32 vCPUs (AMD EPYC).", "LDA relaxation in VASP (40 atoms): 746 s on 32 vCPUs (AMD EPYC).", "LDA forces on displaced atoms in VASP, 3 runs (40 atoms): 308 to 2,759 s each on 32 vCPUs (AMD EPYC).", "LDA permittivity and Born charges by perturbation theory in VASP (40 atoms): 2,059 s on 32 vCPUs (AMD EPYC).", "LDA relaxation under constant forces in VASP, 2 runs (40 atoms): 440 to 651 s each on 32 vCPUs (AMD EPYC, Intel Xeon).", "LDA levels on a fine mesh in VASP (40 atoms): 661 s on 32 vCPUs (AMD EPYC).", "HSE06 single point in VASP, 3 runs (20 to 40 atoms): 475 to 1,226 s each on 32 vCPUs (AMD EPYC, Intel Xeon).", "dielectric-dependent hybrid single point in VASP (40 atoms): 1,274 s on 32 vCPUs (AMD EPYC).", "PBEsol relaxation in VASP, 5 runs (20 atoms): 95 to 377 s each on 16 vCPUs (AMD EPYC, Intel Xeon).", "PBEsol forces on displaced atoms in VASP, 3 runs (20 atoms): 807 to 1,445 s each on 16 vCPUs (AMD EPYC, Intel Xeon).", "r²SCAN+rVV10 relaxation in VASP, 2 runs (20 atoms): 641 to 903 s each on 16 vCPUs (AMD EPYC).", "PBEsol permittivity and Born charges by perturbation theory in VASP, 2 runs (20 atoms): 1,447 to 1,710 s each on 16 vCPUs (AMD EPYC).", "r²SCAN+rVV10 forces on displaced atoms in VASP, 5 runs (20 atoms): 616 to 948 s each on 16 vCPUs (AMD EPYC, Intel Xeon).", "LDA relaxation in VASP, 2 runs (20 atoms): 342 to 854 s each on 16 vCPUs (AMD EPYC).", "LDA forces on displaced atoms in VASP, 2 runs (20 atoms): 964 to 1,448 s each on 16 vCPUs (AMD EPYC).", "PBEsol levels on a fine mesh in VASP, 2 runs (20 atoms): 129 to 168 s each on 16 vCPUs (Intel Xeon)."]}